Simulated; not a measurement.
{"property": "migration barrier, by several methods", "host": "KBr", "host_structure": "rock-salt", "defect": "vacancy of K", "charge": -1, "unpaired_electrons": 0, "definition": "One hop of an atom of K into the fully charged vacancy, over the shortest distance between two sites of that element (in r²SCAN's perfect crystal, 4.67 Å), counted from the lower of its two ends. It had one elastic band, and no other path or form was sought, so it needn't be the barrier to long-range diffusion. That charge needn't be the stable one.", "in_every_method": "The structures are r²SCAN's, in fixed supercells on the host's r²SCAN lattice, and the other methods' values are at those. A method shares the doubts of those that it builds on. There is no zero-point, thermal or spin–orbit term, and the two functionals have no added dispersion term. The supercells have no spin polarisation. A charged cell has a uniform background, and no correction, which would nearly cancel in a barrier.", "check_against_measurements": "The measured barriers were in cubic halides, LiH, MgO and SrTiO₃, and all but one were under 1 eV, so they say little of other oxides, nitrides or higher charges, whose errors may be several times as large.", "methods": [{"method": "r²SCAN", "program": "dft", "how": "Plane-wave PAW DFT at 520 eV, in 216 sites. The structures were relaxed with Γ alone, and the value is from single points with one mean-value k-point.", "known_error": "It missed 18 measured barriers of vacancies in simple salts and oxides by 0.10 eV on average (at worst 0.34 too low).", "barrier_eV": 0.64, "energies_of_the_band's_images_as_relaxed_eV": [0.0, 0.12, 0.48, 0.64, 0.48, 0.12, 0.0]}, {"method": "HSE06", "program": "dft", "how": "r²SCAN's value, plus the change from r²SCAN to HSE06 in self-consistent single points, in 64 sites at 520 eV with one mean-value k-point.", "known_error": "It missed 18 measured barriers of vacancies in simple salts and oxides by 0.12 eV on average (at worst 0.38 too low).", "barrier_eV": 0.62}, {"method": "RPA+ on r²SCAN's orbitals", "program": "dft", "how": "r²SCAN's value, plus the change from r²SCAN to exact exchange with random-phase correlation and a local short-range correction, evaluated once on r²SCAN's orbitals. That is for the whole cell of 64 sites at 500 eV, without the cores' correlation, at the one k-point (½, ½, 0).", "known_error": "It missed 18 measured barriers of vacancies in simple salts and oxides by 0.09 eV on average (at worst 0.33 too low). Another k-point moved its change by up to 0.24 eV in a test with a small gap, and by 0.03 or less in four others.", "barrier_eV": 0.68, "each_run_with_its_scf": ["13.3 minutes on 32 vCPUs, with 17 GiB", "14.8 minutes on 32 vCPUs, with 17 GiB"]}, {"method": "RPA+ on HSE06's orbitals", "program": "dft", "how": "HSE06's value, plus the change from HSE06 to exact exchange with random-phase correlation and a local short-range correction, evaluated once on HSE06's orbitals. That is for the whole cell of 64 sites at 500 eV, without the cores' correlation, at the one k-point (½, ½, 0).", "known_error": "It missed 18 measured barriers of vacancies in simple salts and oxides by 0.09 eV on average (at worst 0.34 too low). Other k-points moved its change by up to 0.05 eV in five hops in Si and Ge.", "barrier_eV": 0.68, "each_run_with_its_scf": ["17.8 minutes on 32 vCPUs, with 23 GiB", "17.3 minutes on 32 vCPUs, with 23 GiB"]}, {"method": "CCSD(T) embedded in RPA+", "program": "dft", "how": "The value in RPA+ on HSE06's orbitals, plus the change when coupled cluster with singles, doubles and perturbative triples replaces it for 64 electrons on and around 1 K and 7 Br, in the same cell and at the same k-point. It keeps about 8 to 11 virtual natural orbitals for each occupied one, with an MP2 correction for more. The rest of the crystal stays in RPA+.", "known_error": "It missed 18 measured barriers of vacancies in simple salts and oxides by 0.09 eV on average (at worst 0.34 too low). A larger region or more virtual orbitals moved it by up to 0.03 eV in five simple closed-shell hops.", "barrier_eV": 0.68, "each_run_with_its_scf_and_rpa": ["90.1 minutes on 60 vCPUs, with 56 GiB", "63.4 minutes on 60 vCPUs, with 55 GiB"]}], "warnings_in_those_runs": {"correlation_precision": "With these settings, the correlated method runs partly below double precision."}, "structures": {"about": "r²SCAN's places in the smaller cell, in Å, of the atoms near the change, at the minimum and then at the saddle, where like atoms are paired by nearness. A star marks CCSD(T)'s region.", "unit_cell_ang": [[6.609, 0.0, 0.0], [0.0, 6.609, 0.0], [0.0, 0.0, 6.609]], "supercell_ang": [[13.217, 0.0, 0.0], [0.0, 13.217, 0.0], [0.0, 0.0, 13.217]], "atoms": ["K* 0.00 0.00 0.00 → -1.59 0.45 1.60", "Br* 0.19 0.00 3.25 → 0.50 0.00 3.69", "Br* -3.25 0.00 -0.19 → -3.69 0.00 -0.50", "Br* 0.07 -3.32 -0.07 → -0.05 -3.36 0.05", "Br* 0.07 3.32 -0.07 → -0.12 3.25 0.11", "Br* 3.36 0.00 -0.08 → 3.29 -0.01 0.00", "Br* 0.08 0.00 -3.36 → 0.00 -0.01 -3.29", "Br* -3.25 3.43 3.25 → -3.07 3.25 3.07"]}, "run_times": ["r²SCAN relaxation of the crystal, in the DFT code (8 atoms): 10 s on 16 vCPUs (AMD EPYC).", "r²SCAN relaxation, in the DFT code, 4 runs (63 to 215 atoms): 19 to 99 s each on 16 vCPUs (AMD EPYC).", "r²SCAN elastic band, in the DFT code, 2 runs (63 to 215 atoms): 47 to 244 s each on 32 vCPUs (AMD EPYC).", "r²SCAN single point, in the DFT code, 4 runs (63 to 215 atoms): 12 to 118 s each on 16 vCPUs (AMD EPYC).", "HSE06 single point, in the DFT code, 2 runs (63 atoms): 67 to 77 s each on 16 vCPUs (AMD EPYC).", "RPA+ single point on r²SCAN's orbitals, in the DFT code, 2 runs (63 atoms): 800 to 887 s each on 32 vCPUs (AMD EPYC).", "RPA+ single point on HSE06's orbitals, in the DFT code, 2 runs (63 atoms): 1,041 to 1,070 s each on 32 vCPUs (AMD EPYC).", "CCSD(T) within RPA+ single point on HSE06's orbitals, in the DFT code, 2 runs (63 atoms): 3,802 to 5,407 s each on 60 vCPUs (Intel Xeon)."]}